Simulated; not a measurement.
{"subject": "Diffusion of O as an interstitial along the Σ5 (210)[001] symmetric tilt boundary of NiSi2 (fluorite)", "series": ["Interstitials diffusing along the Σ5 (210)[001] symmetric tilt boundary of NiSi2 (fluorite), in which the moving element changes", "Diffusion of O as an interstitial along grain boundaries of NiSi2 (fluorite), in which the boundary changes"], "method": "Plane-wave PAW r²SCAN, at a cutoff of 540 eV, with no spin–orbit coupling, zero-point energy, tunnelling or entropy. The periodic cell has 252 sites and one defect, 10.8 Å from its images. Its size is fixed, as are the atoms at its second boundary, 12.9 Å away. The perfect crystal's cell has 96 sites, and meshes that are about as dense. A learned potential proposed the defect's forms and the hops between them, some of several atoms at once, within about 4.5 Å of the boundary. An optimiser of ours then relaxed on r²SCAN's forces the forms that might be lowest, and the forms and saddles of the lowest routes, aiming at 0.03 eV/Å, on 3 k-points and with a Gaussian smearing of 0.25 eV. Those runs had no spin. Hops in which atoms pass from site to site in a ring round the cell, or that take an antisite about half its width from the rest of the defect, were left out. Each relaxed hop was traced from end to end, in steps that move no atom by more than about 1 Å, so a short one may have no points but its ends and its top. No frequencies were calculated. Each energy is a single point on 19 k-points, with a search for lower electronic states, extrapolated from a smearing of 0.15 eV. There the program solves a few k-points and interpolates to the rest, and the search's trials take a coarser mesh. The other methods are such single points on r²SCAN's deciding structures, on 19 k-points, scaled to their own volume of NiSi2: PBEsol (510 eV, lengths × 1.0007) and RPBE (510 eV, lengths × 1.0174). Lengths, charges and moments are r²SCAN's. A route is a chain of hops that carries O on without end, at least partly along the named direction, and its migration barrier is its highest point over that defect's lowest form. Each migration barrier counts from the lowest state in its own cell, so where the boundary binds the mover it can have a higher one than the crystal and still carry more.", "known_errors": "In random cases without a gap, a second search, twice as hard and on another potential, changed the easiest direction's value by 0.03 eV on average (2% of the mean value), and by over 0.1 eV in 4 of 32, and the other direction's by 0.02 eV on average (1% of the mean value), and by over 0.1 eV in 3 of 32. In tests, mostly of metals' grain boundaries, a new search in a cell of about twice the area changed the easiest direction's value by 0.15 eV on average (8% of the mean value), and by over 0.1 eV in 7 of 12, and the other direction's by 0.13 eV on average (6% of the mean value), and by over 0.1 eV in 3 of 11. One ordered boundary or interface at 0 K isn't a real one, which is more disordered and has many routes. ", "lab_check": "Too few measurements could be compared to pass or fail our migration barriers in conducting compounds. The mean error of r²SCAN was 1.56 eV for 3 loosely measured activation energies of guests in films of TiN (205% of their size, with all of ours too high). Such measurements disagree widely, and a film may have open gaps between its grains.", "clean_boundary": {"method": "r²SCAN", "crystal": "fluorite", "sigma": 5, "disorientation_deg": 36.87, "energy_J_m2": 0.953, "excess_volume_A": 0.22, "roomiest_hole_radius_A": 2.45, "roomiest_hole_radius_in_the_bulk_A": 2.33, "repeat_in_coincidence_cells": 2, "found_by": "A search of 6,243 trials on interatomic potentials, ranked by the learned PET-MAD, varied the grains' slide, the boundary's number of atoms and its repeat, at the crystal's composition. r²SCAN relaxed the lowest candidates, and this is the lowest of those that ended soundly, or the simplest that ties with it. Another form lies within 3% of its energy.", "parted_faces": "That work of separation is to the faces that its cut leaves. "}, "in_the_perfect_crystal": [{"defect": "O as an interstitial", "searched": {"PET-MAD": {"starts": 23, "forms": 2, "paths": 24}, "r²SCAN": {"forms": 1, "paths": 3}}, "forms": [{"form": "A", "O": {"neighbours_A": {"Si": [1.67, 1.67], "Ni": [1.9]}, "next_atom_beyond_those_A": 2.6, "Voronoi_volume_A3": 11.4, "Bader_charge_e": -1.66}, "over_the_lowest_form_eV": {"r²SCAN": 0.0}}], "main_hops": [{"hop": 1, "between_forms": ["A", "A"], "atoms_that_move_A": [["Si", 0.81], ["Si", 0.81]], "Si_at_the_top": {"neighbours_A": {"O": [1.63]}, "next_atom_beyond_those_A": 2.22, "Voronoi_volume_A3": 11.8, "Bader_charge_e": 1.18}, "top_over_its_two_ends_eV": {"r²SCAN": [0.53, 0.53]}, "top_over_the_lowest_form_eV": {"r²SCAN": 0.53}}, {"hop": 2, "between_forms": ["A", "A"], "atoms_that_move_A": [["O", 1.56]], "O_at_the_top": {"neighbours_A": {"Si": [1.69, 1.96, 1.97], "Ni": [1.99]}, "next_atom_beyond_those_A": 2.67, "Voronoi_volume_A3": 10.3, "Bader_charge_e": -1.67}, "top_over_its_two_ends_eV": {"r²SCAN": [0.96, 0.96]}, "top_over_the_lowest_form_eV": {"r²SCAN": 0.96}}], "lowest_route_in_any_direction": {"hops_in_a_repeat": 5, "repeat_A": 3.8, "highest_hop": 2, "migration_barrier_eV": {"r²SCAN": 0.96, "PBEsol": 0.74, "RPBE": 0.84}}}], "at_the_boundary": [{"defect": "O as an interstitial", "searched": {"PET-MAD": {"starts": 201, "forms": 151, "paths": 528}, "r²SCAN": {"forms": 14, "paths": 9, "further_tops_looked_at": 12}}, "forms": [{"form": "A", "O": {"height_A": 1.31, "neighbours_A": {"Si": [1.71, 1.71], "Ni": [2.14]}, "next_atom_beyond_those_A": 2.95, "Voronoi_volume_A3": 14.1, "Bader_charge_e": -1.66}, "atoms_between_sites": ["O", "Si"], "host_atoms_well_off_their_sites": 1, "over_the_lowest_form_eV": {"r²SCAN": 0.0}}, {"form": "B", "O": {"height_A": 0.49, "neighbours_A": {"Si": [1.72, 1.74, 1.77]}, "next_atom_beyond_those_A": 2.76, "Voronoi_volume_A3": 11.7}, "atoms_between_sites": ["O", "Si"], "host_atoms_well_off_their_sites": 1, "over_the_lowest_form_eV": {"r²SCAN": 0.8}}, {"form": "C", "O": {"height_A": 0.52, "neighbours_A": {"Si": [1.7, 1.72], "Ni": [2.03]}, "next_atom_beyond_those_A": 2.77, "Voronoi_volume_A3": 12.3, "Bader_charge_e": -1.66}, "over_the_lowest_form_eV": {"r²SCAN": 0.86}}, {"form": "D", "O": {"height_A": 0.09, "neighbours_A": {"Si": [1.65, 1.66], "Ni": [2.04]}, "next_atom_beyond_those_A": 2.78, "Voronoi_volume_A3": 11.8, "Bader_charge_e": -1.71}, "over_the_lowest_form_eV": {"r²SCAN": 0.91}}, {"form": "E", "O": {"height_A": 0.16, "neighbours_A": {"Si": [1.67, 1.68], "Ni": [2.0]}, "next_atom_beyond_those_A": 2.93, "Voronoi_volume_A3": 12.5, "Bader_charge_e": -1.68}, "over_the_lowest_form_eV": {"r²SCAN": 0.98}}, {"form": "F", "O": {"height_A": 0.18, "neighbours_A": {"Si": [1.74, 1.78, 1.79]}, "next_atom_beyond_those_A": 2.73, "Voronoi_volume_A3": 11.6, "Bader_charge_e": -1.8}, "over_the_lowest_form_eV": {"r²SCAN": 1.41}}], "main_hops": [{"hop": 1, "between_forms": ["F", "E"], "atoms_that_move_A": [["O", 1.59], ["Si", 0.92]], "O_at_the_top": {"height_A": 0.24, "neighbours_A": {"Si": [1.67, 1.73]}, "next_atom_beyond_those_A": 2.11, "Voronoi_volume_A3": 12.0, "Bader_charge_e": -1.74}, "top_over_its_two_ends_eV": {"r²SCAN": [0.31, 0.74]}, "top_over_the_lowest_form_eV": {"r²SCAN": 1.72}}, {"hop": 2, "between_forms": ["C", "D"], "atoms_that_move_A": [["O", 1.83]], "O_at_the_top": {"height_A": 0.44, "neighbours_A": {"Si": [1.67, 1.99, 2.1], "Ni": [2.08]}, "next_atom_beyond_those_A": 2.66, "Voronoi_volume_A3": 11.7, "Bader_charge_e": -1.65}, "top_over_its_two_ends_eV": {"r²SCAN": [0.89, 0.85]}, "top_over_the_lowest_form_eV": {"r²SCAN": 1.76}}, {"hop": 3, "between_forms": ["B", "F"], "atoms_that_move_A": [["Si", 1.41], ["O", 1.24]], "O_at_the_top": {"height_A": 0.27, "neighbours_A": {"Si": [1.72, 1.79, 2.18, 2.2]}, "next_atom_beyond_those_A": 2.75, "Voronoi_volume_A3": 11.6, "Bader_charge_e": -1.71}, "top_over_its_two_ends_eV": {"r²SCAN": [0.98, 0.37]}, "top_over_the_lowest_form_eV": {"r²SCAN": 1.78}}, {"hop": 4, "between_forms": ["E", "A"], "atoms_that_move_A": [["O", 2.23], ["Si", 1.69], ["Si", 0.88]], "O_at_the_top": {"height_A": 0.4, "neighbours_A": {"Si": [1.67, 2.05, 2.1], "Ni": [2.04]}, "next_atom_beyond_those_A": 2.94, "Voronoi_volume_A3": 13.4, "Bader_charge_e": -1.62}, "top_over_its_two_ends_eV": {"r²SCAN": [0.83, 1.81]}, "top_over_the_lowest_form_eV": {"r²SCAN": 1.81}}], "lowest_route_along_[001]": {"hops_in_a_repeat": 6, "repeat_A": {"[001]": 2.69, "[1-20]": 6.02}, "highest_hop": 4, "migration_barrier_eV": {"r²SCAN": 1.81, "PBEsol": 1.49, "RPBE": 1.55}}, "lowest_route_along_[1-20]": {"hops_in_a_repeat": 6, "repeat_A": {"[001]": 2.69, "[1-20]": 6.02}, "highest_hop": 4, "migration_barrier_eV": {"r²SCAN": 1.81, "PBEsol": 1.49, "RPBE": 1.55}}}], "result": {"in the perfect crystal": {"migration_barrier_eV": {"r²SCAN": 0.96, "PBEsol": 0.74, "RPBE": 0.84}}, "along [001]": {"migration_barrier_eV": {"r²SCAN": 1.81, "PBEsol": 1.49, "RPBE": 1.55}}, "along [1-20]": {"migration_barrier_eV": {"r²SCAN": 1.81, "PBEsol": 1.49, "RPBE": 1.55}}, "segregation_energy_eV_negative_if_bound": {"r²SCAN": -2.06, "PBEsol": -1.73, "RPBE": -1.78}, "easiest_top_over_the_lowest_state_in_the_perfect_crystal_eV": {"r²SCAN": -0.25, "PBEsol": -0.23, "RPBE": -0.23}, "easiest_direction_less_the_perfect_crystal_eV": {"r²SCAN": 0.85, "PBEsol": 0.75, "RPBE": 0.71}, "agreement": "The methods agree on the sign. In r²SCAN, PBEsol and RPBE the migration barrier is higher along the boundary. They span 0.14 eV, or 16% of the largest.", "with_the_segregation_energy_counted": {"about": "That difference plus the segregation energy is the change in the activation energy of the flux that this defect carries, while it's dilute and in equilibrium with the perfect crystal. A strongly bound one soon fills its sites, and then gains less. Another defect may carry more.", "easiest_direction_less_the_perfect_crystal_eV": {"r²SCAN": -1.21, "PBEsol": -0.98, "RPBE": -1.07}, "agreement": "The methods agree on the sign. In r²SCAN, PBEsol and RPBE that flux has a lower activation energy along the boundary. They span 0.23 eV, or 19% of the largest."}, "log10_rates": {"about": "The common logarithm of (kT/h) exp(−E/kT), per second, with that migration barrier as E. The prefactor is assumed, and entropies and correlation are left out, so it may be off by a few powers of ten. It's for a defect that is already there.", "at_100_C": {"easiest direction": {"r²SCAN": -11.6, "PBEsol": -7.2, "RPBE": -8.0, "spread": 4.4}, "perfect crystal": {"r²SCAN": -0.1, "PBEsol": 2.9, "RPBE": 1.5, "spread": 3.0}}, "at_400_C": {"easiest direction": {"r²SCAN": -0.4, "PBEsol": 2.0, "RPBE": 1.5, "spread": 2.4}, "perfect crystal": {"r²SCAN": 6.0, "PBEsol": 7.6, "RPBE": 6.9, "spread": 1.6}}}}, "structures": {"of": "O as an interstitial, at the boundary, relaxed in r²SCAN", "cell_A": [[10.7722, 0.0, 0.0], [5.3861, 12.0437, 0.0], [0.0, 0.0, 25.7388]], "boundary_at_z_A": 12.87, "symbols": "Ni Si Si Si Si Ni Si Si Si Ni Ni Ni Si Si Si Si Ni Ni Si Si Si Ni Si Si Si Si Ni Si Si Si Ni Ni Ni Si Si Si Si Ni Ni Si Si Si Si Si Si Si Ni Ni Si Si Si Si Ni Ni Si Si Si Si Ni Ni Si Si Si Si Ni Ni Si Si Si Si Ni Ni Si Si Si Si Ni Ni Si Si Si Si Ni Ni Si Si Si Si Ni Ni Si Si Si Ni Si Si Si Si Ni Si Si Si Ni Ni Ni Si Si Si Si Ni Ni Si Si Si Si Ni Ni Si Si Si Si Ni Ni Si Si Si Si Ni Ni Si Si Si Si Ni Ni Si Si Si Si Ni Ni Si Si Si Si Ni Ni Si Si Si Si Ni Ni Si Si Si Si Ni Ni Si Si Si Si Ni Ni Si Si Si Si Ni Ni Si Si Si Si Ni Ni Si Si Si Si Ni Ni Si Si Si Si Ni Ni Si Si Si Si Ni Ni Si Si Si Ni Si Si Si Si Ni Si Si Si Ni Ni Ni Si Si Si Si Ni Ni Si Si Si Si Ni Ni Si Si Si Si Ni Ni Si Si Si Si Ni Ni Si Si Si Si Ni Ni Si Si Si Si Ni Ni Si Si Si Si Ni Ni O", "lowest_form_A": [[2.7, 5.97, 0.09], [1.38, 4.05, 0.1], [4.01, 4.06, 0.12], [-1.51, 4.12, 0.16], [4.1, 9.95, 0.28], [7.93, 6.08, 0.41], [1.2, 1.73, 1.26], [6.46, 7.84, 1.29], [1.62, 7.74, 1.3], [4.0, 7.81, 1.36], [-0.06, 3.63, 1.92], [2.58, 9.78, 1.99], [3.99, 5.5, 23.76], [6.82, 5.53, 23.78], [1.36, 5.6, 23.8], [-1.44, 5.64, 23.81], [2.78, 9.78, 24.13], [-0.1, 3.77, 24.14], [6.92, 7.82, 24.72], [3.88, 7.79, 24.83], [2.76, 2.06, 25.24], [10.78, 11.99, 0.09], [9.46, 10.07, 0.1], [12.09, 10.08, 0.12], [6.57, 10.14, 0.16], [12.18, 15.97, 0.28], [16.01, 12.1, 0.41], [9.27, 7.75, 1.26], [14.54, 13.86, 1.29], [9.7, 13.76, 1.3], [12.08, 13.83, 1.36], [8.02, 9.65, 1.92], [10.65, 15.8, 1.99], [12.07, 11.52, 23.76], [14.9, 11.56, 23.78], [9.44, 11.62, 23.8], [6.64, 11.66, 23.81], [10.86, 15.8, 24.13], [7.97, 9.79, 24.14], [15.0, 13.84, 24.72], [11.96, 13.81, 24.83], [10.84, 8.08, 25.24], [3.99, 5.64, 2.29], [1.37, 5.44, 2.31], [-1.4, 5.46, 2.36], [6.72, 5.47, 2.42], [0.01, 7.22, 3.01], [5.46, 7.23, 3.21], [4.03, 9.0, 3.59], [1.35, 3.01, 3.62], [4.01, 3.02, 3.69], [-1.33, 3.01, 3.71], [2.66, 4.85, 4.15], [5.41, 10.85, 4.18], [1.34, 6.61, 4.82], [-1.3, 6.59, 4.83], [4.05, 6.58, 4.87], [6.77, 6.58, 4.9], [2.7, 8.38, 5.47], [0.07, 2.38, 5.43], [4.03, 4.2, 5.99], [4.06, 10.19, 5.98], [1.38, 4.19, 5.99], [-1.31, 4.17, 5.99], [0.03, 5.96, 6.63], [5.4, 5.94, 6.67], [6.76, 7.74, 7.25], [1.4, 1.75, 7.18], [4.06, 7.74, 7.27], [1.4, 7.74, 7.27], [5.42, 9.57, 7.74], [2.71, 3.56, 7.78], [-1.3, 5.32, 8.41], [1.36, 5.34, 8.43], [6.74, 5.28, 8.45], [4.09, 5.3, 8.48], [0.04, 1.08, 8.86], [2.74, 7.09, 9.07], [6.76, 8.92, 9.57], [1.33, 2.9, 9.55], [4.1, 8.93, 9.63], [1.38, 8.94, 9.57], [0.02, 4.71, 10.24], [5.44, 4.66, 10.26], [1.44, 6.48, 10.89], [-1.39, 6.49, 10.86], [3.99, 6.33, 10.94], [6.9, 6.28, 10.94], [2.56, 2.2, 11.28], [5.46, 8.07, 11.21], [-1.58, 4.22, 11.82], [1.51, 4.21, 11.97], [2.71, 9.97, 12.35], [2.7, 6.04, 12.99], [4.02, 7.95, 12.94], [1.43, 7.97, 12.99], [6.82, 7.74, 12.99], [1.36, 2.12, 13.24], [-2.51, 5.95, 13.36], [4.15, 10.39, 14.18], [-1.03, 4.2, 14.15], [3.81, 4.32, 14.19], [1.38, 4.23, 14.24], [5.42, 8.43, 14.75], [2.89, 2.31, 14.92], [1.39, 6.4, 15.16], [3.99, 6.64, 15.18], [6.79, 6.61, 15.26], [-1.31, 6.59, 15.32], [5.35, 4.9, 15.92], [-0.07, 4.81, 16.11], [1.37, 3.06, 16.5], [4.02, 9.05, 16.5], [1.34, 9.04, 16.57], [6.71, 9.04, 16.57], [2.7, 7.2, 17.01], [-0.02, 1.22, 17.14], [4.03, 5.46, 17.73], [6.7, 5.47, 17.73], [1.35, 5.46, 17.76], [-1.39, 5.46, 17.78], [2.7, 3.67, 18.39], [5.32, 9.67, 18.34], [1.34, 7.85, 18.86], [1.34, 1.86, 18.91], [4.0, 7.84, 18.86], [6.71, 7.86, 18.88], [5.36, 6.08, 19.52], [-0.01, 6.1, 19.54], [-1.36, 4.3, 20.14], [4.01, 10.3, 20.13], [1.34, 4.29, 20.16], [4.03, 4.27, 20.18], [-0.03, 2.47, 20.66], [2.68, 8.45, 20.64], [6.7, 6.7, 21.31], [4.03, 6.68, 21.32], [-1.35, 6.73, 21.34], [1.31, 6.71, 21.37], [5.38, 10.95, 21.9], [2.68, 4.91, 21.96], [-1.39, 3.11, 22.42], [4.05, 9.08, 22.42], [1.31, 3.09, 22.52], [4.04, 3.06, 22.52], [5.37, 7.29, 23.12], [-0.04, 7.34, 23.14], [12.06, 11.66, 2.28], [9.45, 11.46, 2.3], [6.68, 11.49, 2.35], [14.8, 11.49, 2.42], [8.1, 13.24, 3.01], [13.53, 13.25, 3.21], [12.1, 15.03, 3.6], [9.42, 9.02, 3.64], [12.1, 9.03, 3.69], [6.76, 9.03, 3.73], [10.74, 10.87, 4.13], [13.49, 16.87, 4.2], [9.42, 12.63, 4.83], [6.78, 12.61, 4.83], [12.11, 12.61, 4.86], [14.85, 12.61, 4.88], [10.76, 14.41, 5.49], [8.14, 8.37, 5.49], [12.12, 10.21, 5.96], [12.14, 16.2, 5.99], [9.46, 10.21, 5.98], [6.77, 10.2, 5.99], [8.12, 11.97, 6.64], [13.46, 11.96, 6.64], [14.84, 13.76, 7.16], [9.46, 7.74, 7.24], [12.12, 13.76, 7.27], [9.45, 13.78, 7.29], [13.51, 15.57, 7.76], [10.81, 9.57, 7.72], [6.79, 11.31, 8.43], [9.48, 11.34, 8.41], [14.82, 11.31, 8.41], [12.14, 11.33, 8.46], [8.1, 7.08, 9.02], [10.79, 13.12, 9.08], [14.89, 14.92, 9.52], [9.48, 8.91, 9.51], [12.18, 14.93, 9.64], [9.41, 14.97, 9.65], [8.19, 10.69, 10.25], [13.48, 10.7, 10.21], [9.49, 12.55, 10.9], [6.77, 12.46, 10.66], [12.13, 12.44, 10.93], [14.84, 12.46, 10.65], [10.77, 8.23, 11.24], [13.61, 14.24, 11.26], [7.63, 9.84, 12.3], [9.96, 10.28, 11.89], [10.71, 15.98, 12.37], [10.83, 12.14, 12.99], [12.14, 14.05, 12.98], [9.43, 14.0, 13.0], [14.84, 14.06, 13.14], [9.4, 8.06, 13.09], [5.4, 12.28, 13.68], [12.21, 16.38, 14.18], [6.69, 10.42, 14.28], [11.87, 10.32, 14.15], [9.46, 10.25, 14.14], [13.41, 14.53, 14.88], [10.9, 8.29, 14.83], [9.48, 12.42, 15.15], [12.08, 12.64, 15.19], [14.75, 12.7, 15.38], [6.8, 12.69, 15.42], [13.42, 10.85, 15.92], [8.01, 10.84, 16.08], [9.45, 9.07, 16.44], [12.07, 15.12, 16.58], [9.48, 15.1, 16.62], [14.77, 15.08, 16.64], [10.79, 13.21, 17.03], [8.07, 7.24, 17.07], [12.11, 11.45, 17.73], [14.77, 11.48, 17.72], [9.42, 11.48, 17.75], [6.7, 11.48, 17.78], [10.76, 9.68, 18.36], [13.39, 15.71, 18.4], [9.43, 13.86, 18.88], [9.41, 7.88, 18.87], [12.09, 13.86, 18.89], [14.78, 13.9, 18.92], [13.45, 12.09, 19.51], [8.07, 12.11, 19.56], [6.71, 10.32, 20.11], [12.07, 16.33, 20.16], [9.41, 10.3, 20.15], [12.1, 10.29, 20.16], [8.04, 8.48, 20.63], [10.76, 14.47, 20.65], [14.79, 12.71, 21.31], [12.11, 12.69, 21.32], [6.72, 12.75, 21.34], [9.39, 12.72, 21.38], [13.45, 16.98, 21.91], [10.76, 10.93, 21.95], [6.7, 9.12, 22.42], [12.13, 15.1, 22.43], [9.38, 9.11, 22.51], [12.12, 9.08, 22.51], [13.45, 13.31, 23.11], [8.04, 13.36, 23.14], [5.42, 11.94, 11.56]], "top_of_the_easiest_route_A": [[2.7, 5.97, 0.09], [1.38, 4.05, 0.1], [4.01, 4.06, 0.12], [-1.51, 4.12, 0.16], [4.1, 9.95, 0.28], [7.93, 6.08, 0.41], [1.2, 1.73, 1.26], [6.46, 7.84, 1.29], [1.62, 7.74, 1.3], [4.0, 7.81, 1.36], [-0.06, 3.63, 1.92], [2.58, 9.78, 1.99], [3.99, 5.5, 23.76], [6.82, 5.53, 23.78], [1.36, 5.6, 23.8], [-1.44, 5.64, 23.81], [2.78, 9.78, 24.13], [-0.1, 3.77, 24.14], [6.92, 7.82, 24.72], [3.88, 7.79, 24.83], [2.76, 2.06, 25.24], [10.78, 11.99, 0.09], [9.46, 10.07, 0.1], [12.09, 10.08, 0.12], [6.57, 10.14, 0.16], [12.18, 15.97, 0.28], [16.01, 12.1, 0.41], [9.27, 7.75, 1.26], [14.54, 13.86, 1.29], [9.7, 13.76, 1.3], [12.08, 13.83, 1.36], [8.02, 9.65, 1.92], [10.65, 15.8, 1.99], [12.07, 11.52, 23.76], [14.9, 11.56, 23.78], [9.44, 11.62, 23.8], [6.64, 11.66, 23.81], [10.86, 15.8, 24.13], [7.97, 9.79, 24.14], [15.0, 13.84, 24.72], [11.96, 13.81, 24.83], [10.84, 8.08, 25.24], [3.98, 5.64, 2.27], [1.37, 5.44, 2.29], [-1.4, 5.47, 2.35], [6.72, 5.47, 2.42], [0.02, 7.22, 3.0], [5.45, 7.23, 3.21], [4.02, 9.01, 3.59], [1.34, 2.99, 3.63], [4.01, 3.01, 3.68], [-1.32, 3.01, 3.72], [2.66, 4.85, 4.12], [5.41, 10.85, 4.2], [1.34, 6.61, 4.8], [-1.3, 6.59, 4.81], [4.02, 6.59, 4.86], [6.77, 6.59, 4.88], [2.68, 8.39, 5.48], [0.07, 2.36, 5.48], [4.05, 4.19, 5.94], [4.05, 10.19, 5.99], [1.4, 4.19, 5.97], [-1.32, 4.18, 5.98], [0.04, 5.96, 6.6], [5.37, 5.94, 6.64], [6.73, 7.76, 7.16], [1.39, 1.72, 7.23], [4.04, 7.74, 7.27], [1.37, 7.76, 7.28], [5.41, 9.56, 7.74], [2.77, 3.54, 7.71], [-1.31, 5.34, 8.38], [1.42, 5.32, 8.35], [6.74, 5.32, 8.42], [4.08, 5.31, 8.48], [-0.0, 1.06, 8.99], [2.7, 7.09, 9.07], [6.78, 8.89, 9.52], [1.41, 2.89, 9.48], [4.08, 8.9, 9.62], [1.31, 8.92, 9.67], [0.1, 4.67, 10.08], [5.46, 4.69, 10.25], [1.37, 6.5, 10.88], [-1.44, 6.4, 10.8], [4.03, 6.4, 10.93], [6.88, 6.44, 10.77], [2.65, 2.22, 11.23], [5.49, 8.23, 11.25], [-0.95, 3.72, 11.78], [1.58, 4.19, 11.91], [2.63, 9.93, 12.38], [2.67, 6.05, 12.96], [4.02, 7.97, 12.97], [1.33, 7.95, 12.99], [6.8, 7.9, 13.07], [1.34, 2.05, 13.13], [-2.69, 6.16, 13.81], [4.16, 10.34, 14.15], [-1.23, 4.29, 14.32], [3.77, 4.3, 14.15], [1.31, 4.19, 14.2], [5.37, 8.47, 14.83], [2.83, 2.27, 14.86], [1.4, 6.39, 15.15], [3.99, 6.61, 15.19], [6.66, 6.65, 15.42], [-1.27, 6.64, 15.49], [5.31, 4.83, 15.95], [-0.02, 4.8, 16.15], [1.38, 3.02, 16.48], [4.01, 9.08, 16.55], [1.39, 9.06, 16.6], [6.69, 9.04, 16.63], [2.71, 7.19, 17.03], [-0.02, 1.19, 17.09], [4.02, 5.42, 17.75], [6.68, 5.45, 17.74], [1.37, 5.45, 17.8], [-1.38, 5.46, 17.81], [2.69, 3.63, 18.39], [5.32, 9.67, 18.39], [1.35, 7.84, 18.88], [1.33, 1.84, 18.89], [4.01, 7.83, 18.89], [6.69, 7.87, 18.94], [5.36, 6.06, 19.53], [-0.0, 6.09, 19.57], [-1.37, 4.29, 20.13], [4.0, 10.3, 20.15], [1.33, 4.27, 20.17], [4.02, 4.25, 20.18], [-0.04, 2.46, 20.64], [2.67, 8.45, 20.65], [6.71, 6.69, 21.31], [4.02, 6.67, 21.33], [-1.35, 6.73, 21.35], [1.32, 6.7, 21.38], [5.37, 10.96, 21.91], [2.67, 4.9, 21.96], [-1.38, 3.1, 22.42], [4.05, 9.08, 22.43], [1.3, 3.09, 22.51], [4.04, 3.05, 22.52], [5.37, 7.29, 23.12], [-0.04, 7.33, 23.14], [12.06, 11.66, 2.28], [9.45, 11.46, 2.31], [6.68, 11.49, 2.36], [14.8, 11.49, 2.42], [8.09, 13.24, 3.01], [13.54, 13.25, 3.21], [12.11, 15.02, 3.58], [9.43, 9.02, 3.62], [12.09, 9.04, 3.69], [6.75, 9.03, 3.71], [10.74, 10.87, 4.14], [13.49, 16.87, 4.18], [9.41, 12.63, 4.82], [6.78, 12.61, 4.82], [12.12, 12.6, 4.86], [14.85, 12.6, 4.89], [10.78, 14.39, 5.46], [8.15, 8.4, 5.43], [12.11, 10.22, 5.98], [12.12, 16.21, 5.97], [9.46, 10.21, 5.99], [6.76, 10.19, 5.99], [8.1, 11.98, 6.62], [13.47, 11.96, 6.66], [14.83, 13.75, 7.21], [9.49, 7.77, 7.18], [12.12, 13.76, 7.26], [9.48, 13.76, 7.26], [13.48, 15.6, 7.72], [10.8, 9.59, 7.78], [6.76, 11.34, 8.41], [9.43, 11.36, 8.43], [14.8, 11.3, 8.45], [12.17, 11.32, 8.49], [8.1, 7.13, 8.84], [10.8, 13.11, 9.06], [14.81, 14.93, 9.47], [9.4, 8.92, 9.54], [12.18, 14.93, 9.62], [9.47, 14.98, 9.61], [8.09, 10.73, 10.24], [13.5, 10.65, 10.26], [9.5, 12.51, 10.89], [6.68, 12.51, 10.83], [12.08, 12.37, 10.92], [14.97, 12.27, 10.95], [10.6, 8.19, 11.3], [13.6, 14.11, 11.19], [6.49, 10.24, 11.82], [9.58, 10.24, 11.96], [10.77, 16.0, 12.37], [10.78, 12.08, 12.97], [12.12, 13.99, 12.93], [9.48, 14.0, 12.98], [14.91, 13.84, 13.03], [9.34, 8.15, 13.25], [5.54, 12.02, 13.37], [12.19, 16.37, 14.24], [7.04, 10.18, 14.13], [11.86, 10.32, 14.18], [9.46, 10.25, 14.23], [13.51, 14.46, 14.77], [10.93, 8.3, 14.91], [9.48, 12.42, 15.16], [12.08, 12.64, 15.16], [14.86, 12.62, 15.28], [6.76, 12.6, 15.33], [13.44, 10.89, 15.9], [8.0, 10.82, 16.1], [9.44, 9.06, 16.5], [12.1, 15.07, 16.52], [9.42, 15.05, 16.59], [14.79, 15.05, 16.61], [10.79, 13.21, 17.0], [8.05, 7.24, 17.18], [12.12, 11.46, 17.72], [14.77, 11.47, 17.72], [9.43, 11.47, 17.75], [6.69, 11.47, 17.78], [10.78, 9.68, 18.38], [13.39, 15.69, 18.36], [9.44, 13.85, 18.87], [9.42, 7.88, 18.93], [12.08, 13.85, 18.87], [14.78, 13.87, 18.89], [13.44, 12.08, 19.52], [8.08, 12.1, 19.54], [6.72, 10.32, 20.13], [12.08, 16.31, 20.15], [9.42, 10.3, 20.17], [12.1, 10.28, 20.17], [8.05, 8.49, 20.68], [10.76, 14.46, 20.65], [14.78, 12.71, 21.31], [12.11, 12.69, 21.32], [6.73, 12.75, 21.34], [9.39, 12.72, 21.37], [13.45, 16.97, 21.9], [10.76, 10.93, 21.96], [6.69, 9.13, 22.43], [12.13, 15.1, 22.43], [9.39, 9.12, 22.53], [12.12, 9.08, 22.52], [13.45, 13.31, 23.12], [8.04, 13.35, 23.14], [-1.55, 5.12, 12.47]]}, "notes_on_the_results": {"doubts": ["For O as an interstitial, at the boundary: its lowest form also has Si of the clean cell over 0.7 Å from any site, as when the guest pushes an atom aside or takes its place."]}, "run_times": ["search for forms and paths on the learned potential PET-MAD (253 atoms): 16,993 s on 16 vCPUs (Intel Xeon).", "r²SCAN relaxations of forms, paths and saddles in the DFT code, 34 runs (253 atoms): 125 to 3,361 s each on 16 vCPUs (AMD EPYC, Intel Xeon, Intel Xeon 6975P-C).", "search for forms and paths on the learned potential PET-MAD, 15 runs (97 to 253 atoms): 2 to 6,572 s each on 8 vCPUs (AMD EPYC, Intel Xeon).", "r²SCAN single point, with a search for lower electronic states, in the DFT code, 11 runs (252 to 253 atoms): 62 to 77 s each on one H100.", "PBEsol stresses of the perfect crystal, for its lattice, in the DFT code (3 atoms): 6 s on 16 vCPUs (AMD EPYC).", "PBEsol single point, with a search for lower electronic states, in the DFT code, 4 runs (252 to 253 atoms): 35 to 39 s each on one H100.", "RPBE stresses of the perfect crystal, for its lattice, in the DFT code (3 atoms): 6 s on 16 vCPUs (AMD EPYC).", "RPBE single point, with a search for lower electronic states, in the DFT code, 4 runs (252 to 253 atoms): 44 to 52 s each on one H100.", "r²SCAN relaxations of forms, paths and saddles in the DFT code, 5 runs (97 atoms): 67 to 957 s each on 8 vCPUs (AMD EPYC, Intel Xeon).", "r²SCAN single point, with a search for lower electronic states, in the DFT code, 4 runs (96 to 97 atoms): 395 to 1,298 s each on 8 vCPUs (AMD EPYC, Intel Xeon).", "PBEsol single point, with a search for lower electronic states, in the DFT code, 3 runs (96 to 97 atoms): 288 to 506 s each on 8 vCPUs (AMD EPYC, Intel Xeon).", "RPBE single point, with a search for lower electronic states, in the DFT code, 3 runs (96 to 97 atoms): 302 to 872 s each on 8 vCPUs (AMD EPYC, AMD EPYC 9755, Intel Xeon)."]}